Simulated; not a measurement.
{"formula": "PaS3", "space_group": "P2_1/m", "property": "orbital make-up of the electronic states", "method": {"name": "r²SCAN+rVV10, with Löwdin's projections of the states", "program": "our DFT code", "known_error": "In our tests on 61 crystals, our DFT code and VASP agreed within 0.05 eV on a centre and 1 point on a share nine times in ten, but another choice of orbitals often changes a share by 10 to 60% of itself, and typically moves a centre by 0.1 eV, or by 0.3 for an early metal's d and 0.7 for a metal's p."}, "notes": ["Our DFT code projects the states on free atoms' orbitals, made orthogonal by Löwdin's method, and our own script averages over energy, so counts and shares are approximate.", "A shell's centre is the mean energy of the middle 80% of its filled states, over all its element's atoms, and its marks are the means around their 10% and 90% points. Its count includes its share of the bonds, so a formally empty shell has one too.", "Energies are from the Fermi level, and states are counted down to −12 eV, or −17 for Pa 6d and S 3p. A shell may have gaps between its marks, so its centre is a mean and needn't be a level. Weight in a distant band can pull a mark far out, and the centre too.", "In reality the 5f states of Pa are much changed by spin–orbit coupling and by correlation, which are left out, so their figures are only a rough guide.", "Densities of states are of both spins, and are converged to about 5%, except beside narrow peaks and in dips. Those at the Fermi level are averaged over about 0.1 eV, so beside a steep edge they take in its tail.", "The rest of the states lies in shells that aren't named, such as most elements' outer s, or in no orbital, as between the atoms. Most metals' empty p shells aren't projected on, so their neighbours' counts and shares take in part of that weight.", "The d shell of Pa is wide enough to take in part of the neighbours' states, so its weight in the filled states and at the Fermi level can be too high.", "The remaining notes are on the crystal's structure and ground state.", "Few compounds of Pa have been made, so a missing competing phase is likelier than usual.", "A partly filled 5f shell has several states in r²SCAN, and a calculation can end in one that is up to 0.1 eV per atom above the lowest, with another gap and another ranking of the magnetic orders.", "r²SCAN+rVV10 can give a metal moments that are too large, or that the real one lacks, and can choose the wrong order."], "caution": "The crystal's structure or ground state is in some doubt; see the notes after the results.", "structure": {"cell": {"a": 9.622, "b": 3.882, "c": 15.374, "beta": 104.58}, "sites": [["Pa", "2e", 0.0048, 0.25, 0.3755], ["Pa", "2e", 0.3361, 0.25, 0.0469], ["Pa", "2e", 0.425, 0.25, 0.6929], ["S", "2e", 0.1409, 0.25, 0.5588], ["S", "2e", 0.3752, 0.25, 0.227], ["S", "2e", 0.4623, 0.25, 0.9017], ["S", "2e", 0.5678, 0.25, 0.4213], ["S", "2e", 0.743, 0.25, 0.2554], ["S", "2e", 0.7849, 0.25, 0.6185], ["S", "2e", 0.8216, 0.25, 0.0642], ["S", "2e", 0.8564, 0.25, 0.9355], ["S", "2e", 0.9433, 0.25, 0.7396]], "relaxed_in": "r²SCAN+rVV10", "starting_structure": "a guess, made by putting other elements into another crystal's structure, and relaxing or resizing it with learned potentials"}, "values": {"filled_shells": {"Pa 6d": {"electrons_per_atom": 2.6, "centre_eV": null, "lower_mark_eV": null, "upper_mark_eV": -2.4}, "Pa 5f": {"electrons_per_atom": 1.7, "centre_eV": -2.29, "lower_mark_eV": -4.3, "upper_mark_eV": -0.2}, "S 3p": {"electrons_per_atom": 4.2, "centre_eV": -3.66, "lower_mark_eV": -5.7, "upper_mark_eV": -1.8}}, "states_at_the_fermi_level_per_eV_per_atom": 0.22, "mean_states_per_eV_per_atom_in_ranges_from_the_fermi_level": {"−1.5 to 0 eV": 0.16, "−0.3 to 0 eV": 0.28, "0 to 0.3 eV": 0.44, "0 to 1.5 eV": 1.96}, "shares_at_the_fermi_level_percent": {"Pa 5f": 84, "Pa 6d": 9, "S 3p": 5, "the rest": 2}, "states_at_the_fermi_level_per_eV_per_atom_of_its_element": {"Pa 6d": 0.079, "Pa 5f": 0.73, "S 3p": 0.014}}, "ground_state": {"method": "r²SCAN+rVV10", "program": "our DFT code", "energy_above_hull_meV_per_atom": 4, "magnetic_order": "ferromagnetic", "kind_of_order_is_decided_in_this_method": false}, "notes_on_the_results": {"notes": ["Part of Pa 6d lies far down, among the s bands, which pull its lower mark down to −13.4 eV, and can pull its centre too, which comes out at −5.68 eV, so neither is given as a value.", "Within 1.5 eV of the Fermi level the density of states, per eV and atom and averaged over about 0.1 eV, is highest (3.06) at +0.95 eV. Unaveraged, it is under 0.002, as in a gap or a very light band, from about −1.12 to −0.27 eV.", "The remaining notes are on the crystal's structure and ground state.", "The ground state's moments on protactinium are the spins alone, without the orbital moments that spin–orbit coupling brings. The real moments on protactinium, and their order, may be quite different, or they may vanish.", "The magnetic order is undecided, since the lowest states are too close to rank with confidence.", "The ground state's Fermi level lies about 0.3 eV above a gap of about 0.9 eV, with 2 electrons between them for every 24 atoms. r²SCAN puts the filled 5f levels of protactinium too high and the empty ones too low, which can close a gap, and then makes its magnetic order unreliable.", "Spin–orbit coupling takes the ground state's density of states at the Fermi level from 0.22 to 0.51 per eV per atom. So large a change may come from a sharp peak, and is then unreliable."]}, "run_times": {"this_property": ["Our DFT code, r²SCAN+rVV10 single point with density of states (24 atoms, 108 k-points, 595-point k-mesh for the density of states, spin-polarised): 5.8 min on 16 vCPUs (Intel Xeon)."]}}